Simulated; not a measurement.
{"formula": "K3CmV2O8", "space_group": "P2_1/m", "property": "orbital make-up of the electronic states", "method": {"name": "r²SCAN, with Löwdin's projections of the states", "program": "our DFT code", "known_error": "In our tests on 61 crystals, our DFT code and VASP agreed within 0.05 eV on a centre and 1 point on a share nine times in ten, but another choice of orbitals often changes a share by 10 to 60% of itself, and typically moves a centre by 0.1 eV, or by 0.3 for an early metal's d and 0.7 for a metal's p."}, "notes": ["Our DFT code projects the states on free atoms' orbitals, made orthogonal by Löwdin's method, and our own script averages over energy, so counts and shares are approximate.", "A shell's centre is the mean energy of the middle 80% of its filled states, over all its element's atoms, and its marks are the means around their 10% and 90% points. Its count includes its share of the bonds, so a formally empty shell has one too.", "What a shell has below the lowest energy that is counted, as in the 2s bands of N, O and F, is left out, so its count can be short.", "Energies are from the valence-band top, and states are counted down to −12 eV, or −17 for K 3p. A shell may have gaps between its marks, so its centre is a mean and needn't be a level. Weight in a distant band can pull a mark far out, and the centre too.", "In reality the 5f states of Cm are much changed by spin–orbit coupling and by correlation, which are left out, so their figures are only a rough guide.", "The shares of the highest filled and the lowest empty state are means over any states that are degenerate with them. Those within 0.3 eV can differ, since a flatter band nearby can outweigh that state.", "The rest of the states lies in shells that aren't named, such as most elements' outer s, or in no orbital, as between the atoms. Most metals' empty p shells aren't projected on, so their neighbours' counts and shares take in part of that weight.", "The d shell of Cm is wide enough to take in part of the neighbours' states, so its weight in the filled states can be too high.", "The remaining notes are on the crystal's structure and ground state.", "Nearly all the compounds of Cm from which the hull is built are copies of like elements' compounds, so a missing competing phase is likelier than usual.", "In a wide-gap oxide of Ti, V, Nb, Ta, Mo or W, the gap in r²SCAN is typically 0 to 15% below the measured edge of absorption, by our tests.", "With spin–orbit coupling a gap in r²SCAN is usually too narrow, so it needn't be nearer the real one than the gap without.", "r²SCAN can choose the wrong magnetic order, or give one to a crystal that really has none."], "caution": "The crystal's structure or ground state is in some doubt; see the notes after the results.", "structure": {"cell": {"a": 7.517, "b": 5.924, "c": 9.869, "beta": 90.72}, "sites": [["K", "2e", 0.0043, 0.25, 0.1915], ["K", "2e", 0.3123, 0.25, 0.9195], ["K", "2e", 0.8647, 0.25, 0.5854], ["Cm", "2e", 0.5075, 0.25, 0.2905], ["V", "2e", 0.3086, 0.25, 0.5761], ["V", "2e", 0.7401, 0.25, 0.9124], ["O", "2e", 0.206, 0.25, 0.4207], ["O", "2e", 0.5283, 0.25, 0.54], ["O", "2e", 0.6703, 0.25, 0.0775], ["O", "2e", 0.9625, 0.25, 0.9067], ["O", "4f", 0.2539, 0.0129, 0.6669], ["O", "4f", 0.3399, 0.5123, 0.1687]], "relaxed_in": "r²SCAN", "starting_structure": "a guess, made by putting other elements into another crystal's structure, with its cell estimated from like compounds, by learned potentials and a fit to DFT's volumes"}, "values": {"filled_shells": {"K 3p": {"electrons_per_atom": 6.0, "centre_eV": -11.99, "lower_mark_eV": -12.4, "upper_mark_eV": -11.7}, "Cm 6d": {"electrons_per_atom": 1.1, "centre_eV": -3.06, "lower_mark_eV": -3.9, "upper_mark_eV": -1.5}, "Cm 5f": {"electrons_per_atom": 7.1, "centre_eV": -0.62, "lower_mark_eV": -2.1, "upper_mark_eV": -0.1}, "V 3d": {"electrons_per_atom": 3.0, "centre_eV": -3.41, "lower_mark_eV": -4.0, "upper_mark_eV": -2.6}, "O 2p": {"electrons_per_atom": 4.9, "centre_eV": -2.36, "lower_mark_eV": -3.7, "upper_mark_eV": -0.9}}, "shares_within_0.3_eV_of_the_valence_band_top_percent": {"Cm 5f": 68, "O 2p": 29, "V 3d": 2, "the rest": 2}, "shares_within_0.3_eV_of_the_conduction_band_bottom_percent": {"V 3d": 65, "O 2p": 23, "Cm 5f": 4, "Cm 6d": 3, "the rest": 4}, "shares_of_the_highest_filled_state_percent": {"Cm 5f": 65, "O 2p": 31, "V 3d": 2, "Cm 6d": 1, "the rest": 2}, "shares_of_the_lowest_empty_state_percent": {"V 3d": 65, "O 2p": 22, "Cm 6d": 6, "Cm 5f": 2, "the rest": 5}}, "ground_state": {"method": "r²SCAN", "program": "our DFT code", "energy_above_hull_meV_per_atom": 0, "magnetic_order": "antiferromagnetic", "kind_of_order_is_decided_in_this_method": false}, "notes_on_the_results": {"notes": ["The highest energy at which K 3p holds most of the states is −11.64 eV, and the next band begins 7.25 eV above that.", "The remaining notes are on the crystal's structure and ground state.", "The magnetic order is undecided, since the lowest states are too close to rank with confidence."]}, "run_times": {"this_property": ["Our DFT code, r²SCAN single point with density of states (28 atoms, 60 k-points, 480-point k-mesh for the density of states, spin-polarised): 5.5 min on 16 vCPUs (Intel Xeon)."]}}